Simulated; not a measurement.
{"formula": "LiBa2OsN4", "space_group": "P2_1/m", "property": "Bader charges", "method": {"name": "r²SCAN, with Bader's analysis of the density", "program": "our DFT code", "known_error": "In our tests on over 100 crystals, our DFT code's and VASP's mean charges of an element differed by 0.01 e in the median, and by about 0.3 e at most, in perchlorates, where our DFT code's match a calculation with all the electrons."}, "notes": ["Sites are numbered by element in the order of the structure's list, and are given only where an element's atoms differ by 0.05 e or more.", "A Bader charge is not an oxidation state: in a salt it's usually smaller, and in an alloy it also counts how the atoms share the space.", "Our own script averages the atoms' charges, and gives any maximum of the density on a bond between two like atoms of a non-metal or metalloid to those atoms.", "Electrons between the atoms, as in an electride, count as an atom's unless the density has a maximum there.", "The values leave out spin–orbit coupling."], "caution": "The crystal's structure or ground state is in some doubt; see the notes after the results.", "structure": {"cell": {"a": 6.547, "b": 5.96, "c": 7.501, "beta": 109.95}, "sites": [["Li", "2e", 0.1484, 0.25, 0.3625], ["Ba", "2e", 0.6912, 0.25, 0.4196], ["Ba", "2e", 0.7655, 0.25, 0.9419], ["Os", "2e", 0.212, 0.25, 0.7901], ["N", "2e", 0.3751, 0.25, 0.037], ["N", "2e", 0.378, 0.25, 0.6337], ["N", "4f", 0.0365, 0.0053, 0.7374]], "relaxed_in": "r²SCAN", "starting_structure": "a guess, made by putting other elements into another crystal's structure, and relaxing or resizing it with learned potentials"}, "values": {"mean_charges_e": {"Li": 0.87, "Ba": 1.44, "Os": 1.8, "N": -1.39}, "charges_of_unlike_sites_e": {"N1": -1.29, "N2": -1.46, "N3": -1.4}, "mean_basin_volumes_Å3": {"Li": 3.5, "Ba": 25.1, "Os": 13.6, "N": 17.6}}, "ground_state": {"method": "r²SCAN", "program": "our DFT code", "energy_above_hull_meV_per_atom": 0, "magnetic_order": "antiferromagnetic"}, "notes_on_the_results": {"notes": ["The remaining notes are on the crystal's structure and ground state.", "Only some starts reach its moments, and DFT often gives such a metal moments that the real one lacks, so this one's may not be real."]}, "run_times": {"this_property": ["Our DFT code, r²SCAN single point with Bader charges (32 atoms, 168 k-points, spin-polarised): 53 s on 16 vCPUs (AMD EPYC)."]}}